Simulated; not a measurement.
{"formula": "K3PbIrO6", "space_group": "R-3c", "property": "effective masses", "method": {"name": "r²SCAN without spin–orbit coupling or phonons, as the bare bands' conductivity masses, averaged over each edge's carriers at 300 K", "program": "The DFT code and BoltzTraP2 26.3.1"}, "notes": ["A carrier's mass is the harmonic mean over directions.", "The distance to the next band is the least at one k-point, among the states within 0.1 eV of the edge.", "Spin–orbit coupling on its heavy atoms can change the masses markedly.", "The moments are held in their order, which a real crystal may have lost at 300 K. Another order, even of nearly the same energy, can halve or double a heavy mass.", "Coordinates of k are in the reciprocal axes of the conventional cell.", "The remaining notes are on the crystal's structure and ground state.", "The ground state's two gaps alone don't show whether spin–orbit coupling has inverted the bands.", "With spin–orbit coupling a gap in r²SCAN is usually too narrow, unless the bands are inverted, so it needn't be nearer the real one than the gap without.", "The magnetic orders were compared without spin–orbit coupling, which is strong on Ir, and can change which is lowest.", "r²SCAN can choose the wrong magnetic order, or give one to a crystal that really has none."], "caution": "Some of these results are doubtful; see the notes after them.", "values": {"electron_mass_mₑ": 11, "electron_masses_by_direction_mₑ": {"in the ab plane": 21, "along c": 5.2}, "electron_density_of_states_mass_mₑ": 14, "effective_density_of_conduction_states_at_300_K_per_cm3": 1.3e+21, "conduction_bottom_at": "zone-boundary point k = (0.5, 0, 0.5)", "distance_to_the_next_conduction_band_of_its_spin_eV": 0.0, "hole_mass_mₑ": 0.66, "hole_masses_by_direction_mₑ": {"in the ab plane": 21, "along c": 0.22}, "hole_density_of_states_mass_mₑ": 3.2, "effective_density_of_valence_states_at_300_K_per_cm3": 1.4e+20, "valence_top_at": "Γ", "distance_to_the_next_valence_band_of_its_spin_eV": 0.37}, "structure": {"cell": {"a": 10.289, "c": 11.745}, "sites": [["K", "18e", 0.361, 0, 0.25], ["Pb", "6a", 0, 0, 0.25], ["Ir", "6b", 0, 0, 0], ["O", "36f", 0.016, 0.155, 0.395]], "relaxed_in": "r²SCAN", "starting_structure": "a guess, made by putting other elements into another crystal's structure, and relaxing or resizing it with learned potentials"}, "ground_state": {"method": "r²SCAN", "program": "dft", "energy_above_hull_meV_per_atom": 0, "magnetic_order": "antiferromagnetic"}, "notes_on_the_results": {"notes": ["The gap of these bands, 0.67 eV, is well under HSE06's, 1.63, so a light band's mass is probably too light.", "The remaining notes are on the crystal's structure and ground state.", "Without a U, the gap in r²SCAN of a compound with moments on an open d shell can be several times too narrow."], "on_the_method": {"known_error": "We have no test on magnets or on bands as narrow as its electrons', whose masses depend strongly on the functional, and whose real carriers often hop as small polarons."}}, "run_times": {"this_property": ["r²SCAN single point with band energies, 6 runs (22 atoms, 112 k-points, spin-polarised): from 15 s (bands at 32 k-points) to 66 s (bands at 320 k-points) on 16 vCPUs (AMD EPYC), summing to 4.7 min.", "BoltzTraP2, band interpolation and Boltzmann transport (22 atoms, 10 bands, 777 irreducible k-points): 33 s on 4 vCPUs (AMD EPYC).", "Together these used 77 vCPU-minutes."]}}